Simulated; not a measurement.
{"material": "P6₃mc ZnO(0001)A on Fm-3m CeO₂(111)", "family": "junctions of semiconductors and insulators", "design": {"substrate": "CeO2", "film": "ZnO", "fit": 1}, "method": "One abrupt interface between two stoichiometric slabs in vacuum, at 0 K, with the film strained to the substrate. Indices are on the axes of each space group's standard setting. Each crystal was relaxed beforehand in r²SCAN+rVV10 in VASP. The learned potential PET-MAD ranked its faces and endings, and with D3 chose the arrangement, and but for magnetic metals and some other magnets set the film's thinning and inner displacements and each slab's far face, which DFT holds as they are. r²SCAN+rVV10 in our DFT code (PAW, 480 eV, dipole correction) relaxed up to 6 Å on each side of the interface, and the same atoms of each slab alone, for up to three pairs of endings. The values are those of the pair with the highest work of separation less the cost of its two cuts, which is the potential's less what the bare slabs gain in DFT. Band edges are those of the unstrained bulk crystals in HSE06, plus any spin–orbit shift from r²SCAN in VASP, lined up by the atoms' potentials in each slab's middle, and followed to the interface along any field there.", "check_against_measurements": {"summary": "The valence offsets were compared with published measurements on 103 pairs, whatever face was measured, and the conduction offsets on 40, many of them derived from measured gaps. They were 0.91 and 0.93 eV off (root mean square). Half of the valence offsets were within 0.38 eV, but 19 missed by over 1 eV, and the worst by 3.9 eV. Sorted afterwards, those with a face that is said to be made neutral by a partly filled plane, or with a warning of a field, did no better than predicting no change, and those with a gap of over 6 eV were about 1.2 eV off. The work and the dipole are unchecked. About a fifth of the library was added after this comparison: most of its magnets, ordered alloys and semimetals, every crystal of over 24 atoms, and those with Pr, Nd or a noble gas.", "properties": {"valence offset": {"bar": "missed, with a mean error in a change of 0.92 eV, against a bar of 0.35 and 1.76 for predicting no change", "least_change_taken_as_resolved": "0.95 eV"}, "conduction offset": {"bar": "missed, with a mean error in a change of 0.70 eV, against a bar of 0.35 and 1.42 for predicting no change", "least_change_taken_as_resolved": "0.95 eV"}}}, "warnings": ["Nothing tests how far the two crystals would react in time, or whether this interface could be grown. Other faces, endings or oxygen contents can give very different values."], "caution": "Some of these results are doubtful; see the notes after them.", "substrate": {"formula": "CeO2", "space_group": "Fm-3m", "lattice_lengths_A": [5.422, 5.422, 5.422], "face": "(111)", "cells_in_the_ending": 1, "outer_planes_before_relaxing": "O, Ce at 0.8 Å, O at 1.6 Å", "on_the_relaxed_bare_face": "each element's outermost atom lies at a depth of 0.0 Å for O and 0.8 Å for Ce", "hse06_gap_eV": 3.48, "r2scan_rvv10_gap_without_spin_orbit_coupling_eV": 2.23, "spin_orbit_coupling_included": true, "bare_ionisation_energy_eV": 7.22, "bare_electron_affinity_eV": 3.74}, "film": {"formula": "ZnO", "space_group": "P6_3mc", "lattice_lengths_A": [3.232, 3.232, 5.202], "face": "(0001)A", "cells_in_the_ending": 4, "outer_planes_before_relaxing": "O, Zn₄ at 2.0 Å, O₄ at 2.6 Å", "on_the_relaxed_bare_face": "each element's outermost atom lies at a depth of 0.0 Å for O and 1.0 Å for Zn", "note": "The lattice lengths are the unstrained crystal's, and the bare levels the strained film's.", "hse06_gap_eV": 2.52, "r2scan_rvv10_gap_without_spin_orbit_coupling_eV": 1.19, "spin_orbit_coupling_included": true, "bare_ionisation_energy_eV": 7.22, "bare_electron_affinity_eV": 4.7}, "fit": "4 cells of ZnO(0001)A on 3 of CeO₂(111), with [2-1-10] along [1-21], in 38.2 Å² and 126 atoms; the film is strained by +2.7% and +2.7% in the plane and −2.9% along its normal", "values": {"valence_offset_eV": 0.46, "conduction_offset_eV": -0.5, "work_of_separation_J_per_m2": 1.34, "shortest_distance_across_A": 1.99, "interface_dipole_eV": 0.46, "alignment": "straddling (type I), with the lower conduction edge in ZnO and the higher valence edge in ZnO"}, "standard_errors": {"valence_offset_eV": 0.19, "conduction_offset_eV": 0.19, "interface_dipole_eV": 0.19}, "definitions": {"valence_offset_eV": "The film's valence edge less the substrate's.", "conduction_offset_eV": "The film's conduction edge less the substrate's.", "work_of_separation_J_per_m2": "The energy to part the interface into two relaxed slabs, with the film still strained.", "shortest_distance_across_A": "The shortest distance between an atom of the substrate and one of the film.", "interface_dipole_eV": "How far joining raises the film's levels against the substrate's, from where a common vacuum level puts them.", "standard_errors": "Rough allowances for tied endings, a field in a slab, charge in r²SCAN's bands or a semimetal's gap on the k-mesh. They aren't statistical, and leave out the method's own error."}, "search": ["the learned potential PET-MAD, with D3's dispersion, relaxed 32 placings of 2 pairs of endings, and has a work of separation of 1.56 J/m² for this one", "CeO₂ ends, before relaxing and in one cell of its face, in O, Ce at 0.8 Å, O at 1.6 Å", "ZnO(0001)A is made neutral by a partly filled outer plane, and ends, before relaxing and in 4 cells of its face, in O, Zn₄ at 2.0 Å, O₄ at 2.6 Å"], "other_endings": ["in the same DFT with ZnO ending in Zn₃, O₄ at 0.6 Å, Zn₄ at 2.6 Å, which ranks 0.22 J/m² behind: valence offset +1.09 eV, conduction offset +0.13 eV, dipole +0.18 eV and work of separation 1.09 J/m², with a bare ionisation energy of 6.32 eV for ZnO and Zn–O nearest across (its joined cell's furthest atom, of Zn, moved 0.67 Å; less sure, for a field in a slab, next to no gap in the joined cell and states deep in a bare slab's gap)"], "bonding": "shortest distance across 1.99 Å (Zn–O, the film's atom first); contacts within 1.17 times their covalent radii and 0.7 Å of both atoms' shortest: Zn–O 7.9 per nm² at 1.99 Å, O–Ce 7.9 per nm² at 2.46 Å", "structure": {"cell_A": [[0.0, 6.641, 0.0], [-5.751, -3.32, 0.0], [0.0, 0.0, 53.76]], "symbols": "O Ce O O Ce O O Ce O O Ce O O Ce O O Ce O O Ce O O Ce O O Ce O O Ce O O Ce O O Ce O O Ce O O Ce O O Ce O O Ce O O Ce O O Ce O O O O Zn Zn Zn Zn O O O O Zn Zn Zn Zn O O O O Zn Zn Zn Zn O O O O Zn Zn Zn Zn O O O O Zn Zn Zn Zn O O O O Zn Zn Zn Zn O O O O Zn Zn Zn Zn O O O O Zn Zn Zn Zn O O O O Zn Zn Zn Zn O", "substrate_atoms": 54, "positions_from_the_learned_potential_A": [[-3.83, 0.0, 6.82], [-1.92, 1.11, 7.57], [-3.83, 2.21, 8.37], [-1.92, 1.11, 9.89], [-3.84, 2.22, 10.69], [-3.83, -0.0, 11.46], [-3.83, 2.21, 13.02], [-3.83, 0.0, 13.81], [-1.92, 1.11, 14.59], [-3.83, 0.0, 16.15], [-1.92, 1.11, 16.94], [-3.83, 2.21, 17.72], [-1.92, 1.1, 19.27], [-3.83, 2.21, 20.1], [-3.86, 0.01, 20.86], [-3.83, 2.21, 22.41], [-3.75, -0.04, 23.25], [-1.94, 1.63, 24.32], [-5.75, 3.32, 6.82], [-3.83, 4.43, 7.57], [-5.75, -1.11, 8.37], [-3.83, -2.21, 9.89], [-0.0, 2.22, 10.69], [-5.75, 3.32, 11.46], [0.0, 2.21, 13.02], [-0.0, 0.0, 13.81], [-3.83, 4.43, 14.59], [-0.0, 0.0, 16.15], [-3.83, -2.21, 16.94], [0.0, 2.21, 17.72], [-3.83, -2.21, 19.27], [-5.75, -1.11, 20.11], [-5.72, 3.34, 20.86], [-0.0, 2.22, 22.44], [-0.09, 6.59, 23.25], [-4.26, 4.16, 24.3], [-1.91, 3.32, 6.82], [-5.75, 1.11, 7.57], [-1.92, 5.54, 8.37], [-5.75, 1.11, 9.89], [-1.92, -1.1, 10.69], [-1.92, 3.32, 11.46], [-1.92, 5.53, 13.02], [-1.92, 3.32, 13.81], [-5.75, 1.11, 14.59], [-1.92, 3.32, 16.15], [0.0, 4.43, 16.94], [-1.92, 5.53, 17.72], [-0.0, 4.43, 19.27], [-1.91, 5.53, 20.0], [-1.92, 3.29, 20.85], [-1.92, 5.53, 22.15], [-1.93, 3.42, 23.24], [-5.3, 0.89, 24.31], [-3.8, 2.23, 46.94], [-0.97, 3.86, 46.94], [-0.98, 0.6, 46.94], [-4.95, 3.61, 46.44], [-4.95, 0.84, 46.44], [-1.92, 2.23, 46.51], [-1.6, 5.55, 46.43], [-4.79, -2.74, 44.5], [-4.78, 0.55, 44.5], [-1.92, 2.23, 44.46], [-1.93, -1.09, 44.5], [-3.84, -1.1, 43.94], [-3.81, 2.23, 43.94], [-0.97, 3.86, 43.94], [-0.97, 0.59, 43.94], [-3.83, -1.09, 41.96], [-3.83, 2.23, 41.96], [-0.96, 3.89, 41.96], [-0.96, 0.57, 41.96], [-4.79, -2.75, 41.42], [-4.79, 0.57, 41.42], [-1.92, 2.23, 41.42], [-1.92, -1.09, 41.42], [-4.79, -2.75, 39.43], [-4.79, 0.57, 39.43], [-1.92, 2.23, 39.43], [-1.92, -1.09, 39.43], [-3.83, -1.09, 38.9], [-3.83, 2.23, 38.9], [-0.96, 3.89, 38.9], [-0.96, 0.57, 38.9], [-3.83, -1.09, 36.91], [-3.83, 2.23, 36.91], [-0.96, 3.89, 36.91], [-0.96, 0.57, 36.91], [-4.79, -2.75, 36.37], [-4.79, 0.57, 36.37], [-1.92, 2.23, 36.37], [-1.92, -1.09, 36.37], [-4.79, -2.75, 34.38], [-4.79, 0.57, 34.38], [-1.92, 2.23, 34.38], [-1.92, -1.09, 34.38], [-3.83, -1.09, 33.85], [-3.83, 2.23, 33.85], [-0.96, 3.89, 33.85], [-0.96, 0.57, 33.85], [-3.83, -1.09, 31.86], [-3.83, 2.23, 31.86], [-0.96, 3.89, 31.86], [-0.96, 0.57, 31.86], [-4.79, -2.75, 31.32], [-4.79, 0.57, 31.32], [-1.92, 2.23, 31.32], [-1.92, -1.09, 31.32], [-4.76, -2.74, 29.34], [-4.82, 0.59, 29.34], [-1.92, 2.19, 29.34], [-1.92, -1.09, 29.33], [-3.84, -1.05, 28.81], [-3.84, 2.23, 28.78], [-0.99, 3.86, 28.81], [-0.92, 0.55, 28.81], [-3.86, -0.95, 26.83], [-3.84, 2.23, 26.79], [-1.07, 3.8, 26.83], [-0.82, 0.52, 26.83], [-4.65, -2.67, 26.26], [-4.94, 0.66, 26.26], [-1.92, 2.07, 26.26], [-1.92, -1.09, 26.34], [-1.92, -1.08, 24.44]], "relaxed_positions_A": [[-3.83, 0.0, 6.82], [-1.92, 1.11, 7.57], [-3.83, 2.21, 8.37], [-1.92, 1.11, 9.89], [-3.84, 2.22, 10.69], [-3.83, -0.0, 11.46], [-3.83, 2.21, 13.02], [-3.83, 0.0, 13.81], [-1.92, 1.11, 14.59], [-3.83, 0.0, 16.15], [-1.92, 1.11, 16.94], [-3.83, 2.21, 17.72], [-1.92, 1.11, 19.29], [-3.83, 2.21, 20.1], [-3.87, 0.02, 20.9], [-3.83, 2.22, 22.45], [-3.77, -0.03, 23.24], [-1.94, 1.59, 24.33], [-5.75, 3.32, 6.82], [-3.83, 4.43, 7.57], [-5.75, -1.11, 8.37], [-3.83, -2.21, 9.89], [-0.0, 2.22, 10.69], [-5.75, 3.32, 11.46], [0.0, 2.21, 13.02], [0.0, 0.0, 13.81], [-3.83, 4.43, 14.59], [0.0, 0.0, 16.15], [-3.83, -2.21, 16.94], [0.0, 2.21, 17.72], [-3.83, -2.21, 19.29], [-5.75, -1.11, 20.11], [-5.72, 3.34, 20.9], [-0.0, 2.22, 22.48], [-0.06, 6.6, 23.24], [-4.24, 4.17, 24.33], [-1.91, 3.32, 6.82], [-5.75, 1.11, 7.57], [-1.92, 5.54, 8.37], [-5.75, 1.11, 9.89], [-1.92, -1.1, 10.69], [-1.92, 3.32, 11.46], [-1.92, 5.53, 13.02], [-1.92, 3.32, 13.81], [-5.75, 1.11, 14.59], [-1.92, 3.32, 16.15], [0.0, 4.43, 16.94], [-1.92, 5.53, 17.72], [-0.0, 4.43, 19.29], [-1.92, 5.53, 20.01], [-1.91, 3.29, 20.9], [-1.92, 5.53, 22.19], [-1.92, 3.4, 23.24], [-5.33, 0.89, 24.33], [-3.8, 2.23, 46.96], [-0.97, 3.86, 46.96], [-0.98, 0.6, 46.96], [-4.95, 3.61, 46.46], [-4.95, 0.84, 46.46], [-1.92, 2.23, 46.53], [-1.6, 5.55, 46.45], [-4.79, -2.74, 44.52], [-4.79, 0.55, 44.52], [-1.92, 2.23, 44.48], [-1.93, -1.09, 44.52], [-3.84, -1.1, 43.96], [-3.81, 2.23, 43.96], [-0.97, 3.86, 43.95], [-0.97, 0.59, 43.96], [-3.84, -1.09, 41.98], [-3.84, 2.23, 41.98], [-0.96, 3.89, 41.98], [-0.96, 0.57, 41.98], [-4.79, -2.75, 41.44], [-4.79, 0.57, 41.44], [-1.92, 2.23, 41.44], [-1.92, -1.09, 41.44], [-4.79, -2.75, 39.45], [-4.79, 0.57, 39.45], [-1.92, 2.23, 39.45], [-1.92, -1.09, 39.45], [-3.83, -1.09, 38.92], [-3.83, 2.23, 38.92], [-0.96, 3.89, 38.92], [-0.96, 0.57, 38.92], [-3.84, -1.09, 36.93], [-3.84, 2.23, 36.93], [-0.96, 3.89, 36.93], [-0.96, 0.57, 36.93], [-4.79, -2.75, 36.39], [-4.79, 0.57, 36.39], [-1.92, 2.23, 36.39], [-1.92, -1.09, 36.39], [-4.79, -2.75, 34.4], [-4.79, 0.57, 34.4], [-1.92, 2.23, 34.4], [-1.92, -1.09, 34.4], [-3.83, -1.09, 33.87], [-3.83, 2.23, 33.87], [-0.96, 3.89, 33.87], [-0.96, 0.57, 33.87], [-3.84, -1.09, 31.88], [-3.84, 2.23, 31.88], [-0.96, 3.89, 31.88], [-0.96, 0.57, 31.88], [-4.79, -2.75, 31.34], [-4.79, 0.57, 31.34], [-1.92, 2.23, 31.34], [-1.92, -1.09, 31.34], [-4.75, -2.74, 29.37], [-4.83, 0.59, 29.37], [-1.92, 2.18, 29.37], [-1.92, -1.09, 29.36], [-3.84, -1.05, 28.82], [-3.84, 2.23, 28.8], [-1.0, 3.85, 28.82], [-0.91, 0.55, 28.82], [-3.86, -0.94, 26.85], [-3.84, 2.22, 26.83], [-1.08, 3.79, 26.85], [-0.81, 0.51, 26.85], [-4.64, -2.67, 26.27], [-4.94, 0.66, 26.27], [-1.92, 2.05, 26.27], [-1.92, -1.1, 26.34], [-1.92, -1.1, 24.45]], "largest_force_eV_per_A": 0.012}, "notes_on_the_results": {"warnings": ["The slab of ZnO carries a field, by which its levels are put 1.24 eV higher at the interface than in its middle. The values are less sure for that.", "Alone, the slab of ZnO has states deep in its gap, as a face that isn't fully reconstructed does. Its bare levels, the dipole and the work may therefore be far from a real surface's, and so may the line-up where the crystals hardly bond.", "The joined cell has next to no gap in r²SCAN, so the offsets depend on how the states there are filled.", "Alone, the slab of ZnO has rearranged, moving an atom of O by 2.1 Å. Its bare levels are that slab's, and the work is measured against it."]}, "run_times": ["structure search with the learned potential PET-MAD and D3 (126 atoms): 275 s on 16 vCPUs (Intel Xeon).", "r²SCAN+rVV10 potentials and edges of a bulk crystal in our DFT code (3 atoms): 14 s on 16 vCPUs (AMD EPYC).", "HSE06 band edges of a bulk crystal in our DFT code (3 atoms): 74 s on 16 vCPUs (AMD EPYC).", "r²SCAN+rVV10 potentials and edges of a bulk crystal in our DFT code (4 atoms): 4 s on 16 vCPUs (AMD EPYC).", "HSE06 band edges of a bulk crystal in our DFT code (4 atoms): 13 s on 16 vCPUs (Intel Xeon).", "r²SCAN+rVV10 relaxation of a slab in our DFT code, 5 runs (54 to 126 atoms): 330 to 6,312 s each on 16 vCPUs (AMD EPYC).", "r²SCAN+rVV10 single point of a slab in our DFT code, 3 runs (54 to 126 atoms): 126 to 1,933 s each on 16 vCPUs (AMD EPYC).", "r²SCAN+rVV10 relaxation of a slab in our DFT code, 2 runs (72 atoms): 72 to 77 s each on 16 vCPUs (AMD EPYC).", "r²SCAN+rVV10 single point of a slab in our DFT code, 2 runs (72 atoms): 42 to 54 s each on 16 vCPUs (AMD EPYC)."]}